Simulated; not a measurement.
{"series": "Local modes of B_Si–B_Si in 4H-SiC, by charge", "what_changes": "the charge", "about": "These values are gathered from the members' own records, and the series may have further members that aren't given here. A pair of members is compared in the methods that have both. The methods disagree on it if two put it in opposite orders, each by more than any stated margin, and it's otherwise too close to tell if one is within that margin. Signs are counted likewise. A percentage is null where the mean size is within the margin. Agreement between methods doesn't show that they're right.", "quantities": [{"quantity": "the harmonic wavenumber of the highest local vibrational mode of the defect's light atoms and their neighbours, in cm⁻¹", "methods_and_checks": ["Plane-wave PAW DFT in VASP, by finite displacements, in cells of 64 to 224 sites. Each method relaxes the defect itself, on one fixed lattice. A mode counts as local only outside the host's phonon bands, so a defect with none may still vibrate faster than one whose mode lies in a gap between them. Another method's value is for the mode that is highest in r²SCAN, though it may not be that method's own highest. It's r²SCAN's value times their ratio, which may be from a smaller cell or fewer k-points. A small v is a vacancy. For modes of heavier atoms, r²SCAN passed a check against 45 measured lines in semiconductors, with none in an oxide. It found no mode for one. Its harmonic values of the rest were 2.0% off on average and 9% at worst, and its changes between defects in one host were 8% off, with the right sign in 269 of the 270 that were over 3%. HSE06 was about 2% off, and PBEsol and RPBE 3 to 4% too low."], "members": [{"member": "-1", "note": "In r²SCAN it lies in the gap between the host's phonon bands, from 627 to 740 cm⁻¹. It's mostly a motion of the atoms about the light ones.", "r²SCAN": 718.0, "HSE06": 725.0}, {"member": "0", "note": "In r²SCAN it lies 1% above the host's phonon bands, but so near them that the longest longitudinal optical waves, which the cell lacks, may reach it. The light atom with the largest share is B (42%), which is nearest to C at 1.60 Å and C at 1.71 Å.", "r²SCAN": 970.0, "HSE06": 1010.0, "PBEsol": 952.0, "RPBE": 954.0}], "agreement": {"margin": 10.0, "all methods": {"on_each_member's_sign": {"agree": 2, "disagree": 0}, "on_each_pair's_order": {"agree": 1, "disagree": 0}}, "HSE06 against r²SCAN": {"on_each_member's_sign": {"agree": 2, "disagree": 0}, "on_each_pair's_order": {"agree": 1, "disagree": 0}, "mean_difference": 23.5, "mean_absolute_difference_as_percent_of_the_mean_size": 2.8, "mean_absolute_difference_in_changes_between_members_as_percent_of_their_mean_size": 13.1}}}]}